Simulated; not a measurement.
{"series": "On chlorides, heavier halides and chlorinated surfaces, a metal atom takes 1 DME", "what_changes": "the surface", "about": "These values are gathered from the members' own records, and the series may have further members that aren't given here. A pair of members is compared in the methods that have both. The methods disagree on it if two put it in opposite orders, each by more than any stated margin, and it's otherwise too close to tell if one is within that margin. Signs are counted likewise. A percentage is null where the mean size is within the margin. Agreement between methods doesn't show that they're right.", "quantities": [{"quantity": "the energy to take up the last ligand, in eV"}, {"quantity": "the energy for the atom to leave with its ligands, in eV"}, {"quantity": "the energy of the whole removal from this site, in eV"}, {"quantity": "the energy of the whole removal from the bulk crystal, in eV", "methods_and_checks": ["A model of a step in thermal atomic layer etching. Materials and reagents are varied systematically, so this pair needn't be a known or workable etch. Each value is the energy of its equation's right side less the left, so a large positive one is a very unfavourable step. What isn't in square brackets is a gas. Each gas is the one written molecule, though some would condense or form dimers, as those of Al and Ga do strongly. Plane-wave PAW DFT, with no zero-point terms. Learned potentials proposed the structures, r²SCAN+rVV10 converged them, and any other method is a single point on those. RPBE has no dispersion term, so can put a state that dispersion binds, as it does a large adsorbed molecule, far too high. This sort of step hasn't been checked against measurements on surfaces. With two or more ligands on the atom, one search alone can miss a far lower form. "], "members": [{"member": "AgCl(100)", "note": "[Ag's share of the crystal] + DME → AgCl(DME). It doesn't depend on the face. Its own record lists a doubt.", "r²SCAN+rVV10": 1.28, "HSE06-D3(BJ)": 1.41, "rev-vdW-DF2": 1.01, "RPBE": 0.44, "ωB97M-V": 1.28}, {"member": "CoCl₂(10-14)", "note": "[Co's share of the crystal] + DME → CoCl₂(DME). It doesn't depend on the face.", "r²SCAN+rVV10": 0.78, "HSE06-D3(BJ)": 0.94, "rev-vdW-DF2": 0.68, "RPBE": 0.11, "ωB97M-V": 0.87}, {"member": "CoCl₂(10-14) with one added CoCl₂ unit", "note": "[Co's share of the crystal] + DME → CoCl₂(DME). It doesn't depend on the face.", "r²SCAN+rVV10": 0.78, "HSE06-D3(BJ)": 0.94, "rev-vdW-DF2": 0.68, "RPBE": 0.11, "ωB97M-V": 0.87}, {"member": "CuCl(110)", "note": "[Cu's share of the crystal] + DME → CuCl(DME). It doesn't depend on the face. Its own record lists a doubt.", "r²SCAN+rVV10": 0.95, "HSE06-D3(BJ)": 1.16, "rev-vdW-DF2": 0.77, "RPBE": 0.37, "ωB97M-V": 0.87}, {"member": "CuCl₂(001)", "note": "[Cu's share of the crystal] + DME → CuCl₂(DME). It doesn't depend on the face.", "r²SCAN+rVV10": 0.83, "HSE06-D3(BJ)": 0.98, "rev-vdW-DF2": 0.79, "RPBE": 0.3}, {"member": "LaCl₃(10-10)", "note": "[La's share of the crystal] + DME → LaCl₃(DME). It doesn't depend on the face.", "r²SCAN+rVV10": 1.64, "HSE06-D3(BJ)": 1.85, "rev-vdW-DF2": 1.46, "RPBE": 0.37, "ωB97M-V": 1.83}, {"member": "MgCl₂(10-14)", "note": "[Mg's share of the crystal] + DME → MgCl₂(DME). It doesn't depend on the face.", "r²SCAN+rVV10": 0.8, "HSE06-D3(BJ)": 0.98, "rev-vdW-DF2": 0.73, "RPBE": 0.3, "ωB97M-V": 0.82}, {"member": "NiCl₂(10-14)", "note": "[Ni's share of the crystal] + DME → NiCl₂(DME). It doesn't depend on the face.", "r²SCAN+rVV10": 1.14, "HSE06-D3(BJ)": 1.2, "rev-vdW-DF2": 1.14, "RPBE": 0.54, "ωB97M-V": 1.09}, {"member": "NiCl₂(10-14) with one added NiCl₂ unit", "note": "[Ni's share of the crystal] + DME → NiCl₂(DME). It doesn't depend on the face.", "r²SCAN+rVV10": 1.14, "HSE06-D3(BJ)": 1.2, "rev-vdW-DF2": 1.14, "RPBE": 0.54, "ωB97M-V": 1.09}, {"member": "α-PdCl₂(110)", "note": "[Pd's share of the crystal] + DME → PdCl₂(DME). It doesn't depend on the face.", "r²SCAN+rVV10": 0.94, "HSE06-D3(BJ)": 1.18, "rev-vdW-DF2": 0.87, "RPBE": 0.39}], "agreement": {"margin": 0.03, "all methods but RPBE": {"on_each_member's_sign": {"agree": 10, "disagree": 0}, "on_each_pair's_order": {"agree": 32, "disagree": 4, "too_close_to_tell": 9}}, "all methods": {"on_each_member's_sign": {"agree": 10, "disagree": 0}, "on_each_pair's_order": {"agree": 27, "disagree": 7, "too_close_to_tell": 11}}, "HSE06-D3(BJ) against r²SCAN+rVV10": {"on_each_member's_sign": {"agree": 10, "disagree": 0}, "on_each_pair's_order": {"agree": 37, "disagree": 0, "too_close_to_tell": 8}, "mean_difference": 0.156, "mean_absolute_difference_as_percent_of_the_mean_size": 15.2, "mean_absolute_difference_in_changes_between_members_as_percent_of_their_mean_size": 22.8}, "rev-vdW-DF2 against r²SCAN+rVV10": {"on_each_member's_sign": {"agree": 10, "disagree": 0}, "on_each_pair's_order": {"agree": 36, "disagree": 2, "too_close_to_tell": 7}, "mean_difference": -0.101, "mean_absolute_difference_as_percent_of_the_mean_size": 9.8, "mean_absolute_difference_in_changes_between_members_as_percent_of_their_mean_size": 32.5}, "ωB97M-V against r²SCAN+rVV10": {"on_each_member's_sign": {"agree": 8, "disagree": 0}, "on_each_pair's_order": {"agree": 22, "disagree": 0, "too_close_to_tell": 6}, "mean_difference": 0.0263, "mean_absolute_difference_as_percent_of_the_mean_size": 6.7, "mean_absolute_difference_in_changes_between_members_as_percent_of_their_mean_size": 31.1}, "RPBE against r²SCAN+rVV10": {"on_each_member's_sign": {"agree": 10, "disagree": 0}, "on_each_pair's_order": {"agree": 32, "disagree": 5, "too_close_to_tell": 8}, "mean_difference": -0.681, "mean_absolute_difference_as_percent_of_the_mean_size": 66.2, "mean_absolute_difference_in_changes_between_members_as_percent_of_their_mean_size": 71.8}}}]}